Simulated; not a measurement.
{"film": "amorphous In–Ga oxide (In:Ga = 1:2)", "defect": "an oxygen vacancy", "series": "Oxygen vacancies in amorphous In–Ga oxide (In:Ga = 1:2), from site to site", "method": "Plane-wave PAW DFT in our DFT code, at the one k-point (¼, ¼, ¼) and at the film's own fixed lattice. r²SCAN found the structures, with the middle of a smooth cutoff at 330 eV in the searches and then at 540 eV. HSE06, DD-PBE0 and HISS are single points at those structures, at 510 eV. DD-PBE0 has 1/ε∞ = 0.284 of exact exchange, by the film's calculated ε∞, and HISS is a double range-separated hybrid. An even number of electrons was relaxed without spin, and then tested for a lower magnetic state in r²SCAN, but in the hybrids only at saddles with a narrow gap. \"HSE06, relaxed\" is no single point, but has each structure converged again in HSE06. At each charge DFT relaxed starting structures about the site, and for a full shell that stayed there a learned potential proposed more. The lowest form at the site was taken, which needn't be the lowest in the cell. Where hops were searched, it then settled, step by step, into any lower minimum that it reaches with its electrons kept, either over less than 0.2 eV or, if that minimum is no hop away, by a way no higher than its lowest hop. Values are for the settled form unless they say otherwise. A vacancy lies at that O site of the perfect film which is left over when all O are matched to those by the least movement, so it can move while trapped electrons stay on some of the same metals. An ionised one often settles at another site, and its main level then includes that move. Annealing, which wasn't done, would let an ionised one find lower sites and the glass close up further about it, and so raise its levels. A hop moves an O or H by over 1.5 Å to another site, or changes what an H is bonded to. It keeps any trapped electrons at every minimum and saddle on its way, and in r²SCAN has a barrier back of at least 0.15 eV. Its barrier is r²SCAN's highest saddle over the start, with no zero-point energy or correction for images. Where it has several, those within 0.1 eV of that one were tested too, and some lower ones, as where its prefactor is large. Its rate adds the waiting time over any of them that lengthens the wait by a quarter or more in some method. An untested one may still be the slowest. A rate is along that one way, and counts no time in any minimum but the start. A hop's end may fall further. A single hop may be undone, so these aren't the activation energies of diffusion. Climbing-image nudged elastic bands (NEBs) ran towards the likeliest neighbouring minima. A saddle was sought at each hump, and any that converged was relaxed down both sides, until saddles, or NEBs with no hump, joined the two ends, or a few rounds had run. The lowest hops found are given, with each sort of end in turn. Rates are from harmonic transition-state theory with quantum modes and no thermal expansion, times Skodje and Truhlar's tunnelling factor for a parabolic barrier. A prefactor is one saddle's rate divided by exp(−barrier/kT), so it includes the zero-point energy, which the barrier leaves out. Every method's rate has r²SCAN's prefactor, in which any other mode within 15 cm⁻¹ of zero counts as 15. The modes are the whole cell's, at the lower cutoff. Structures and charges are r²SCAN's. In, Ga and Zn count as bonded to O within 2.65, 2.35 and 2.5 Å, and to H within 2.45, 2.2 and 2.25. A bond to O is broken or made if it passes that by 0.15 Å on both sides. Coordinates are in Å from the O, the vacant site, the H or the middle of two H.", "film's_making": "The film is modelled by 8 cubic, periodic and stoichiometric cells of 180 atoms, with no surface and no hydrogen of their own. A learned potential cooled each from a melt, at 10 K/ps from 1,900 to 700 K, at no pressure. r²SCAN relaxed the cells to zero pressure, though a cube keeps a shear stress of about 1 GPa, and aged them: it put a vacancy (neutral, and +2) or a proton at each O, or a hydride beside each metal atom, relaxed, undid that and relaxed again, and kept any form that was over 0.04 eV lower with no O–O or metal–metal bond. A wider search can still find lower ones. A sputtered or ALD film isn't made so, and its structure may differ.", "known_errors": "At 34 sites r²SCAN's search was repeated with twice the effort and another seed. Of their 50 lowest barriers, 37 stayed within 0.05 eV. The rest moved by a median of 24%, and three several-fold, mostly as the defect began in another form. At the full cutoff and with opposite finite differences, 12 hops' r²SCAN prefactors moved by 0.08 of a decade (root mean square; 20%), but the harmonic approximation itself wasn't tested. Converged again in cells eight times as large, in r²SCAN at the lower cutoff, 61 barriers moved by 0.10 eV (root mean square; 12% of their mean), and most where the defect rearranges the film widely. Nine more had saddles whose filled level lay over r²SCAN's conduction edge or within 0.3 eV of it, and at least four of those ionised. Even with their electrons kept at the defect, the nine fell by 25% on average (17% in HSE06 at those structures), and two by over 75%. At the same structures, 31 r²SCAN barriers differed in VASP by 0.05 eV (root mean square; 6%). Against the RPA at the same structures, 36 barriers of defects with H were on average 12% lower in r²SCAN, and 7 to 8% in HSE06 and DD-PBE0, while HISS's scattered by 12%. For 24 of bare vacancies, the root mean square difference was 5% in HSE06 and DD-PBE0, 10% in r²SCAN and 14% in HISS. ", "lab_check": "We found no measured barrier or rate that is known to be this defect's, so these values are unchecked. Models of films' anneals and transistors' drift that were built on like calculations have missed their tests against measurements.", "cell": {"atoms": "In24 Ga48 O108", "side_Å": 13.04, "film's_density_g/cm³": 5.82}, "site": "cell 5, site 80 (In3Ga), an O that was chosen at random, apart from its cell's others", "charges": [{"charge": "+2", "start": {"vacant_O_site_in_the_perfect_film,_which_isn't_the_chosen_one": {"its_metals_(and_how_many_O_each_has)": "In at 2.12 Å (5 O), In at 2.12 Å (6 O), Ga at 2.13 Å (5 O), In at 2.20 Å (6 O)", "Bader_charge_e": -1.29, "electron's_potential_energy_over_the_mean_at_O_eV": 0.28}}, "search": "13 relaxations at neighbouring places, 19 NEBs and 23 saddles", "hops": [{"hop": "the vacancy moves", "saddles_on_the_way": 2, "film's_change": {"furthest_move": "O by 1.84 Å", "move_over_0.5_Å": "3 O, 2 Ga and 1 In", "bonds_broken": "3 In–O and 3 Ga–O", "bonds_made": "3 In–O and 4 Ga–O"}, "saddle": {"its_unstable_mode_moves_most": "O", "moving_O's_metals": "Ga at 1.78 Å (4 O), In at 1.96 Å (6 O)", "atoms_within_3.5_Å_of_the_moving_O_xyz": "O 0.00 0.00 0.00; Ga -1.17 0.58 1.20; In 1.71 -0.78 -0.58; O -2.46 1.34 0.05; O 0.68 -0.68 -2.63; O -1.94 -1.58 -1.33; O -0.39 2.09 1.96; Ga -0.75 -2.83 -0.47; O 2.76 1.12 0.01; O 0.46 -0.30 2.99; In 1.41 2.62 0.95; O -2.29 -0.59 2.12; O 2.21 -2.19 0.91; O 0.91 -2.99 -1.26; Ga 0.78 -2.10 2.56; Ga -1.08 -1.32 -3.01; O -0.35 -3.20 1.33", "imaginary_wavenumber_cm⁻¹": 150}, "end": {"metals_about_the_emptied_site": "InGa3"}, "end_over_the_start_eV": {"r²SCAN": 0.36, "HSE06": 0.33, "DD-PBE0": 0.32, "HISS": 0.28, "HSE06, relaxed": 0.34}, "barrier_eV": {"r²SCAN": 0.72, "HSE06": 0.65, "DD-PBE0": 0.62, "HISS": 0.52, "HSE06, relaxed": 0.65}, "barrier's_range_across_methods": {"eV": 0.2, "percent_of_their_mean": 31}, "zero-point_change_eV": 0.03, "rates": {"100 °C": {"prefactor_THz": 1.2, "log10_of_the_rate_per_second": {"r²SCAN": 2.3, "HSE06": 3.3, "DD-PBE0": 3.7, "HISS": 5.0, "HSE06, relaxed": 3.3}, "range_in_decades": 2.7}, "250 °C": {"prefactor_THz": 1.5, "log10_of_the_rate_per_second": {"r²SCAN": 5.2, "HSE06": 5.9, "DD-PBE0": 6.2, "HISS": 7.1, "HSE06, relaxed": 5.9}, "range_in_decades": 1.9}, "400 °C": {"prefactor_THz": 1.6, "log10_of_the_rate_per_second": {"r²SCAN": 6.8, "HSE06": 7.4, "DD-PBE0": 7.6, "HISS": 8.3, "HSE06, relaxed": 7.3}, "range_in_decades": 1.5}}}, {"hop": "the vacancy moves", "saddles_on_the_way": 2, "film's_change": {"furthest_move": "O by 2.15 Å", "move_over_0.5_Å": "2 O", "bonds_broken": "2 In–O and 3 Ga–O", "bonds_made": "2 In–O and 1 Ga–O"}, "saddle": {"its_unstable_mode_moves_most": "O", "moving_O's_metals": "In at 1.99 Å (6 O), In at 1.99 Å (5 O)", "atoms_within_3.5_Å_of_the_moving_O_xyz": "O 0.00 0.00 0.00; In 0.19 0.87 -1.78; In 1.33 -1.30 0.72; O -0.43 -1.72 2.01; O 2.48 0.51 1.24; O -2.31 0.02 -1.80; O -1.15 2.47 -1.28; In 1.01 1.93 2.09; Ga -1.55 -0.31 2.66; O -2.77 0.53 1.45; O 2.14 1.58 -1.74; Ga -1.99 -1.87 -1.73; O -2.47 -2.20 0.01; O 2.83 -1.61 -0.82", "imaginary_wavenumber_cm⁻¹": 117}, "end": {"metals_about_the_emptied_site": "In2Ga2"}, "end_over_the_start_eV": {"r²SCAN": 0.68, "HSE06": 0.71, "DD-PBE0": 0.73, "HISS": 0.76, "HSE06, relaxed": 0.68}, "barrier_eV": {"r²SCAN": 0.88, "HSE06": 0.86, "DD-PBE0": 0.86, "HISS": 0.86, "HSE06, relaxed": 0.82}, "barrier's_range_across_methods": {"eV": 0.06, "percent_of_their_mean": 7}, "zero-point_change_eV": 0.01, "rates": {"100 °C": {"prefactor_THz": 12.0, "log10_of_the_rate_per_second": {"r²SCAN": 1.2, "HSE06": 1.5, "DD-PBE0": 1.4, "HISS": 1.5, "HSE06, relaxed": 1.9}, "range_in_decades": 0.8}, "250 °C": {"prefactor_THz": 13.0, "log10_of_the_rate_per_second": {"r²SCAN": 4.7, "HSE06": 4.8, "DD-PBE0": 4.8, "HISS": 4.8, "HSE06, relaxed": 5.2}, "range_in_decades": 0.5}, "400 °C": {"prefactor_THz": 14.0, "log10_of_the_rate_per_second": {"r²SCAN": 6.6, "HSE06": 6.7, "DD-PBE0": 6.7, "HISS": 6.7, "HSE06, relaxed": 7.0}, "range_in_decades": 0.4}}}, {"hop": "the vacancy moves", "saddles_on_the_way": 3, "film's_change": {"furthest_move": "O by 3.08 Å", "move_over_0.5_Å": "2 O, 4 Ga and 2 In", "bonds_broken": "5 In–O and 4 Ga–O", "bonds_made": "5 In–O and 4 Ga–O"}, "saddle": {"its_unstable_mode_moves_most": "O", "moving_O's_metals": "In at 1.96 Å (5 O), In at 2.01 Å (5 O)", "atoms_within_3.5_Å_of_the_moving_O_xyz": "O 0.00 0.00 0.00; In 1.22 0.08 1.54; In 0.17 -0.67 -1.89; O -0.88 1.20 -2.28; O -0.52 -0.61 2.67; Ga -1.58 2.18 -0.97; O -2.23 1.86 0.73; O -2.64 -1.23 0.72; Ga -1.35 -2.06 1.78; O 2.61 -1.48 0.54; O 2.19 -0.34 -2.40; O -1.92 -1.42 -2.31; O -0.26 -3.35 0.98", "imaginary_wavenumber_cm⁻¹": 103}, "end": {"metals_about_the_emptied_site": "InGa2"}, "end_over_the_start_eV": {"r²SCAN": 0.36, "HSE06": 0.39, "DD-PBE0": 0.39, "HISS": 0.42, "HSE06, relaxed": 0.4}, "barrier_eV": {"r²SCAN": 1.05, "HSE06": 1.07, "DD-PBE0": 1.08, "HISS": 1.11, "HSE06, relaxed": 1.07}, "barrier's_range_across_methods": {"eV": 0.07, "percent_of_their_mean": 6}, "zero-point_change_eV": 0.0, "rates": {"100 °C": {"prefactor_THz": 9.8, "log10_of_the_rate_per_second": {"r²SCAN": -1.1, "HSE06": -1.4, "DD-PBE0": -1.6, "HISS": -2.0, "HSE06, relaxed": -1.4}, "range_in_decades": 0.9}, "250 °C": {"prefactor_THz": 10.0, "log10_of_the_rate_per_second": {"r²SCAN": 3.0, "HSE06": 2.7, "DD-PBE0": 2.6, "HISS": 2.3, "HSE06, relaxed": 2.7}, "range_in_decades": 0.6}, "400 °C": {"prefactor_THz": 11.0, "log10_of_the_rate_per_second": {"r²SCAN": 5.2, "HSE06": 5.0, "DD-PBE0": 5.0, "HISS": 4.7, "HSE06, relaxed": 5.0}, "range_in_decades": 0.5}}}]}, {"charge": "0", "start": {"vacant_O_site_in_the_perfect_film": {"its_metals_(and_how_many_O_each_has)": "Ga at 1.87 Å (5 O), In at 2.10 Å (5 O), In at 2.17 Å (6 O), In at 2.47 Å (6 O)", "Bader_charge_e": -1.29, "electron's_potential_energy_over_the_mean_at_O_eV": -0.08}, "trapped_electrons": {"of_the_highest_filled_level": "In with 4 O has 14% (and gains 0.46 e), Ga with 4 O has 14% (and gains 0.44 e), In with 5 O has 9% (and gains 0.29 e)", "closest_of_those_metals": "In–Ga at 2.96 Å, against 3.15 in the perfect film"}}, "search": "13 relaxations at neighbouring places, 12 NEBs and 14 saddles", "ionising": "It can give electrons to the conduction band. In r²SCAN the lowest such way found has its top 0.09 eV over the start. That is only an upper bound, and has no rate, since the band lies well over its true edge at this k-point. That way is lower than any hop that was found at this charge, so in r²SCAN it would probably ionise first.", "hops": [{"hop": "the vacancy moves", "saddles_on_the_way": 1, "film's_change": {"furthest_move": "O by 3.04 Å", "move_over_0.5_Å": "3 O", "bonds_broken": "2 In–O and 1 Ga–O", "bonds_made": "1 In–O and 3 Ga–O"}, "saddle": {"its_unstable_mode_moves_most": "O", "moving_O's_metals": "In at 2.03 Å (4 O), In at 2.21 Å (5 O), In at 2.26 Å (5 O)", "atoms_within_3.5_Å_of_the_moving_O_xyz": "O 0.00 0.00 0.00; In 1.90 -0.64 -0.25; In -0.92 0.54 1.94; In -1.93 -0.50 -1.07; O -2.00 -1.11 1.16; In 0.04 1.70 -2.12; O 2.60 1.32 0.45; O 0.13 2.99 -0.30; In -0.95 -2.93 0.78; Ga 1.49 2.69 0.93; O 0.73 -3.10 -0.54; O 0.63 1.99 2.48; O -2.12 2.20 1.53; O 0.26 -0.63 3.42", "imaginary_wavenumber_cm⁻¹": 116}, "end": {"trapped_electrons": {"of_the_highest_filled_level": "In with 4 O has 21% (and gains 0.59 e), In with 5 O has 19% (and gains 0.56 e)", "closest_of_those_metals": "In–In at 2.96 Å, against 3.55 in the perfect film"}, "metals_about_the_emptied_site": "In3"}, "end_over_the_start_eV": {"r²SCAN": 0.01, "HSE06": 0.03, "DD-PBE0": 0.02, "HISS": 0.07}, "barrier_eV": {"r²SCAN": 1.68, "HSE06": 1.74, "DD-PBE0": 1.8, "HISS": 1.92, "HSE06, relaxed": 1.78}, "barrier's_range_across_methods": {"eV": 0.24, "percent_of_their_mean": 13}, "zero-point_change_eV": -0.01, "rates": {"100 °C": {"prefactor_THz": 19.0, "log10_of_the_rate_per_second": {"HSE06": -10.3, "DD-PBE0": -11.0, "HISS": -12.7, "HSE06, relaxed": -10.7}, "range_in_decades": 2.4}, "250 °C": {"prefactor_THz": 20.0, "log10_of_the_rate_per_second": {"HSE06": -3.5, "DD-PBE0": -4.0, "HISS": -5.2, "HSE06, relaxed": -3.8}, "range_in_decades": 1.7}, "400 °C": {"prefactor_THz": 20.0, "log10_of_the_rate_per_second": {"HSE06": 0.3, "DD-PBE0": -0.1, "HISS": -1.1, "HSE06, relaxed": 0.0}, "range_in_decades": 1.3}}, "notes": ["At the saddle, in r²SCAN, the highest filled level lies over the conduction edge or within 0.3 eV of it, so in a larger cell the band may take its electrons.", "At the end, relaxing in HSE06 led to another structure, with a move of 0.6 Å, so that has no value."]}]}], "note_on_the_runs": "A run of rough relaxations has up to four, with the time of all and the steps of the longest.", "run_times": ["rough r²SCAN relaxations of a search, in our DFT code, 8 runs (179 atoms): 61 to 722 s each on 4 vCPUs (AMD EPYC).", "rough r²SCAN bands, with their saddles and descents, in our DFT code, 28 runs (179 atoms): 191 to 4,357 s each on 8 vCPUs (AMD EPYC, Intel Xeon).", "rough r²SCAN bands, with their saddles and descents, in our DFT code, 3 runs (179 atoms): 234 to 4,532 s each on 4 vCPUs (AMD EPYC, Intel Xeon).", "r²SCAN saddle search and single point, in our DFT code, 5 runs (179 atoms): 420 to 674 s each on 8 vCPUs (Intel Xeon).", "single points in HSE06, DD-PBE0, HISS, with the search for lower states, in our DFT code, 8 runs (179 atoms): 41 to 106 s each on one H100.", "HSE06 saddle search and single point, in our DFT code, 4 runs (179 atoms): 31 to 71 s each on one H100.", "r²SCAN relaxation and single point, in our DFT code, 4 runs (179 atoms): 154 to 419 s each on 8 vCPUs (AMD EPYC, Intel Xeon).", "HSE06 relaxation and single point, in our DFT code, 4 runs (179 atoms): 26 to 36 s each on one H100.", "the whole cell's rough r²SCAN force constants, by finite differences, in our DFT code, 6 runs (179 atoms): 195 to 267 s each on one H100."]}